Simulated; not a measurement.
{"formula": "Ca6InN5", "space_group": "P6_3/mcm", "property": "lattice thermal conductivity", "of": {"temperature_K": 300}, "method": {"name": "harmonic phonons by finite displacements in r²SCAN", "program": "Our DFT code for the forces and phonopy 4.13 for the interpolation, with our own scripts for the force constants and sums", "known_error": "In our tests of r²SCAN, 11 of 136 crystals with a measured structure had an imaginary mode, and in 7 crystals whose lowest mode was at 20i to 73i cm⁻¹, VASP's lay within 9 cm⁻¹ of it."}, "structure": {"cell": {"a": 6.464, "c": 12.29}, "sites": [["Ca", "12k", 0.4187, 0, 0.121], ["In", "2a", 0, 0, 0.25], ["N", "4d", "1/3", "2/3", 0], ["N", "6g", 0.6831, 0, 0.25]], "relaxed_in": "r²SCAN", "starting_structure": "a guess, made by putting other elements into another crystal's structure, and relaxing or resizing it with learned potentials"}, "values": {"conductivity_W_per_m_K": null}, "ground_state": {"method": "r²SCAN", "program": "our DFT code", "energy_above_hull_meV_per_atom": 70, "magnetic_order": "none"}, "notes_on_the_results": {"notes": ["No conductivity was calculated, since the Boltzmann equation needs every phonon to be real.", "There are imaginary modes at 4 of the 4 wavevectors that were calculated. The lowest calculated mode is 75i cm⁻¹ at M. It has 83% of its kinetic energy on N and 16% on Ca, and moves the atoms mostly perpendicular to c. N moves furthest. So the crystal would distort at 0 K, unless zero-point motion prevents it. Heat can make such a structure stable, which harmonic phonons can't show. The interpolation between the waves goes down to 98i cm⁻¹, which may be its own error.", "The remaining notes are on the crystal's structure and ground state.", "At its size, the gap in r²SCAN is typically 20 to 40% too narrow, by our tests, and can be under half the real one."]}, "run_times": {"this_property": ["Our DFT code, r²SCAN single point, 38 runs: from 25 s (24 atoms, 192 k-points) to 4.0 min (48 atoms, 96 k-points) on 16 vCPUs, summing to 68 min.", "Our DFT code, r²SCAN DFPT permittivity and Born charges with their ground state (24 atoms, 75 k-points, further k-points of its own for the field's response): 56 s on 16 vCPUs (Intel Xeon).", "phonopy, phonon spectrum and thermal properties from given force constants (24 atoms): 4 s on 4 vCPUs (AMD EPYC).", "phonopy, phonon density of states from given force constants (24 atoms): 2 s on 4 vCPUs (AMD EPYC).", "Together these used 18 vCPU-hours."]}}